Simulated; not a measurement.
{"series": "Adsorption of the chlorosilanes on 4H-SiC(0001), with one H on each top Si atom, beyond DFT", "what_changes": "the number of Cl", "about": "These values are gathered from the members' own records, and the series may have further members that aren't given here. A pair of members is compared in the methods that have both. The methods disagree on it if two put it in opposite orders, each by more than any stated margin, and it's otherwise too close to tell if one is within that margin. Signs are counted likewise. A percentage is null where the mean size is within the margin. Agreement between methods doesn't show that they're right.", "quantities": [{"quantity": "adsorption energy, in eV", "methods_and_checks": ["Plane-wave PAW DFT, with one adsorbate in a periodic slab's cell. A learned potential proposed the poses, r²SCAN+rVV10 relaxed the best, and the other functionals took its lowest structure, which they relaxed again on metals and left as it was elsewhere, so another form may be lower in them. Each value is for the lowest structure found in which the adsorbate stays whole, counted from the clean slab and the free adsorbate, and is negative for binding. A member that reacted in every start, or in effect in its lowest structure, is missing. Reactions weren't searched for and no barrier was calculated, so a member with no remark on a lower product may be only metastable too. Members can also differ in their cell, as each one's coverage shows, and unlike surfaces in their slab's thickness and in how fully they're ended. The methods beyond DFT are single points on r²SCAN+rVV10's structures. The RPA takes the whole slab and PBEsol's orbitals, and rSE adds renormalised single excitations. A CCSD(T)-corrected value is RPA+rSE's on the slab, or failing that r²SCAN+rVV10's, plus CCSD(T)'s difference from it on a capped cluster."], "members": [{"member": "SiH4", "note": "1.0 per nm²; no bond to the surface; in r²SCAN+rVV10 its class is unchecked against measurements; in CCSD(T) its class is unchecked against measurements", "CCSD(T)-corrected": -0.12, "RPA+rSE": -0.12, "RPA": -0.09, "r²SCAN+rVV10": -0.13, "rev-vdW-DF2": -0.14, "RPBE-D3": -0.15, "HSE06-D3": -0.21, "ωB97M-V": -0.17}, {"member": "SiCl4", "note": "1.0 per nm²; no bond to the surface; in r²SCAN+rVV10 its class is unchecked against measurements; in CCSD(T) its class is unchecked against measurements; a value beyond DFT has a doubt", "CCSD(T)-corrected": -0.26, "RPA+rSE": -0.25, "RPA": -0.21, "r²SCAN+rVV10": -0.28, "rev-vdW-DF2": -0.28, "RPBE-D3": -0.31, "HSE06-D3": -0.44, "ωB97M-V": -0.36}], "agreement": {"margin": 0.05, "all methods": {"on_each_member's_sign": {"agree": 2, "disagree": 0}, "on_each_pair's_order": {"agree": 1, "disagree": 0}}, "RPA+rSE against CCSD(T)-corrected": {"on_each_member's_sign": {"agree": 2, "disagree": 0}, "on_each_pair's_order": {"agree": 1, "disagree": 0}, "mean_difference": 0.005, "mean_absolute_difference_as_percent_of_the_mean_size": 2.6, "mean_absolute_difference_in_changes_between_members_as_percent_of_their_mean_size": 7.1}, "RPA against CCSD(T)-corrected": {"on_each_member's_sign": {"agree": 2, "disagree": 0}, "on_each_pair's_order": {"agree": 1, "disagree": 0}, "mean_difference": 0.04, "mean_absolute_difference_as_percent_of_the_mean_size": 21.1, "mean_absolute_difference_in_changes_between_members_as_percent_of_their_mean_size": 14.3}, "r²SCAN+rVV10 against CCSD(T)-corrected": {"on_each_member's_sign": {"agree": 2, "disagree": 0}, "on_each_pair's_order": {"agree": 1, "disagree": 0}, "mean_difference": -0.015, "mean_absolute_difference_as_percent_of_the_mean_size": 7.9, "mean_absolute_difference_in_changes_between_members_as_percent_of_their_mean_size": 7.1}, "rev-vdW-DF2 against CCSD(T)-corrected": {"on_each_member's_sign": {"agree": 2, "disagree": 0}, "on_each_pair's_order": {"agree": 1, "disagree": 0}, "mean_difference": -0.02, "mean_absolute_difference_as_percent_of_the_mean_size": 10.5, "mean_absolute_difference_in_changes_between_members_as_percent_of_their_mean_size": 0.0}, "RPBE-D3 against CCSD(T)-corrected": {"on_each_member's_sign": {"agree": 2, "disagree": 0}, "on_each_pair's_order": {"agree": 1, "disagree": 0}, "mean_difference": -0.04, "mean_absolute_difference_as_percent_of_the_mean_size": 21.1, "mean_absolute_difference_in_changes_between_members_as_percent_of_their_mean_size": 14.3}, "HSE06-D3 against CCSD(T)-corrected": {"on_each_member's_sign": {"agree": 2, "disagree": 0}, "on_each_pair's_order": {"agree": 1, "disagree": 0}, "mean_difference": -0.135, "mean_absolute_difference_as_percent_of_the_mean_size": 71.1, "mean_absolute_difference_in_changes_between_members_as_percent_of_their_mean_size": 64.3}, "ωB97M-V against CCSD(T)-corrected": {"on_each_member's_sign": {"agree": 2, "disagree": 0}, "on_each_pair's_order": {"agree": 1, "disagree": 0}, "mean_difference": -0.075, "mean_absolute_difference_as_percent_of_the_mean_size": 39.5, "mean_absolute_difference_in_changes_between_members_as_percent_of_their_mean_size": 35.7}}}]}